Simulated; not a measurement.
{"material": "P-3m1 Ac₂O₃(0001) on P-3m1 SrMg₂Bi₂(0001)", "family": "junctions of semiconductors and insulators", "design": {"substrate": "SrMg2Bi2", "film": "Ac2O3", "fit": 1}, "method": "One abrupt interface between two stoichiometric slabs in vacuum, at 0 K, with the film strained to the substrate. Indices are on the axes of each space group's standard setting. Each crystal was relaxed beforehand in r²SCAN+rVV10 in VASP. The learned potential PET-MAD ranked its faces and endings, and with D3 chose the arrangement, and but for magnetic metals and some other magnets set the film's thinning and inner displacements and each slab's far face, which DFT holds as they are. r²SCAN+rVV10 in our DFT code (PAW, 480 eV, dipole correction) relaxed up to 6 Å on each side of the interface, and the same atoms of each slab alone, for up to three pairs of endings. The values are those of the pair with the highest work of separation less the cost of its two cuts, which is the potential's less what the bare slabs gain in DFT. Band edges are those of the unstrained bulk crystals in HSE06, plus any spin–orbit shift, lined up by the atoms' potentials in each slab's middle, and followed to the interface along any field there. The spin–orbit shifts of SrMg₂Bi₂ are HSE06's own, on that build. They're how far the whole zone's edges move, against the mean potential, when the coupling is turned on. The spin–orbit shifts of Ac₂O₃ are from r²SCAN in VASP.", "check_against_measurements": {"summary": "The valence offsets were compared with published measurements on 103 pairs, whatever face was measured, and the conduction offsets on 40, many of them derived from measured gaps. They were 0.91 and 0.93 eV off (root mean square). Half of the valence offsets were within 0.38 eV, but 19 missed by over 1 eV, and the worst by 3.9 eV. Sorted afterwards, those with a face that is said to be made neutral by a partly filled plane, or with a warning of a field, did no better than predicting no change, and those with a gap of over 6 eV were about 1.2 eV off. The work and the dipole are unchecked. About a fifth of the library was added after this comparison: most of its magnets, ordered alloys and semimetals, every crystal of over 24 atoms, and those with Pr, Nd or a noble gas.", "properties": {"valence offset": {"bar": "missed, with a mean error in a change of 0.92 eV, against a bar of 0.35 and 1.76 for predicting no change", "least_change_taken_as_resolved": "0.95 eV"}, "conduction offset": {"bar": "missed, with a mean error in a change of 0.70 eV, against a bar of 0.35 and 1.42 for predicting no change", "least_change_taken_as_resolved": "0.95 eV"}}}, "warnings": ["Nothing tests how far the two crystals would react in time, or whether this interface could be grown. Other faces, endings or oxygen contents can give very different values."], "caution": "Some of these results are doubtful; see the notes after them.", "substrate": {"formula": "SrMg2Bi2", "space_group": "P-3m1", "lattice_lengths_A": [4.796, 4.796, 7.939], "face": "(0001)", "cells_in_the_ending": 1, "outer_planes_before_relaxing": "Mg, Bi at 1.0 Å, Sr at 3.0 Å", "on_the_relaxed_bare_face": "each element's outermost atom lies at a depth of 0.0 Å for Mg, 0.6 Å for Bi and 2.7 Å for Sr", "hse06_gap_eV": 0.48, "r2scan_rvv10_gap_without_spin_orbit_coupling_eV": 1.14, "spin_orbit_coupling_included": true, "bare_ionisation_energy_eV": 3.39, "bare_electron_affinity_eV": 2.91}, "film": {"formula": "Ac2O3", "space_group": "P-3m1", "lattice_lengths_A": [4.085, 4.085, 6.266], "face": "(0001)", "cells_in_the_ending": 1, "outer_planes_before_relaxing": "O, Ac at 0.7 Å, O at 2.2 Å", "on_the_relaxed_bare_face": "each element's outermost atom lies at a depth of 0.0 Å for O and 0.6 Å for Ac", "note": "The lattice lengths are the unstrained crystal's, and the bare levels the strained film's.", "hse06_gap_eV": 4.88, "r2scan_rvv10_gap_without_spin_orbit_coupling_eV": 4.04, "spin_orbit_coupling_included": true, "bare_ionisation_energy_eV": 5.61, "bare_electron_affinity_eV": 0.74}, "fit": "4 cells of Ac₂O₃(0001) on 3 of SrMg₂Bi₂(0001), with [2-1-10] along [1-100], in 59.8 Å² and 105 atoms; the film is strained by +1.7% and +1.7% in the plane and −1.7% along its normal", "values": {"valence_offset_eV": -3.5, "conduction_offset_eV": 0.9, "work_of_separation_J_per_m2": 1.1, "shortest_distance_across_A": 2.0, "interface_dipole_eV": -1.28, "alignment": "straddling (type I), with the lower conduction edge in SrMg₂Bi₂ and the higher valence edge in SrMg₂Bi₂"}, "standard_errors": {}, "definitions": {"valence_offset_eV": "The film's valence edge less the substrate's.", "conduction_offset_eV": "The film's conduction edge less the substrate's.", "work_of_separation_J_per_m2": "The energy to part the interface into two relaxed slabs, with the film still strained.", "shortest_distance_across_A": "The shortest distance between an atom of the substrate and one of the film.", "interface_dipole_eV": "How far joining raises the film's levels against the substrate's, from where a common vacuum level puts them."}, "search": ["the learned potential PET-MAD, with D3's dispersion, relaxed 32 placings, and has a work of separation of 1.26 J/m² for this one", "SrMg₂Bi₂ ends, before relaxing and in one cell of its face, in Mg, Bi at 1.0 Å, Sr at 3.0 Å", "Ac₂O₃ ends, before relaxing and in one cell of its face, in O, Ac at 0.7 Å, O at 2.2 Å"], "other_endings": [], "bonding": "shortest distance across 2.00 Å (O–Mg, the film's atom first); contacts within 1.17 times their covalent radii and 0.7 Å of both atoms' shortest: O–Mg 5.0 per nm² at 2.00 Å, Ac–Bi 5.0 per nm² at 3.64 Å", "structure": {"cell_A": [[0.0, 8.307, 0.0], [-7.194, -4.153, 0.0], [0.0, 0.0, 53.76]], "symbols": "Mg Bi Sr Bi Mg Mg Bi Sr Bi Mg Mg Bi Sr Bi Mg Mg Bi Sr Bi Mg Mg Bi Sr Bi Mg Mg Bi Sr Bi Mg Mg Bi Sr Bi Mg Mg Bi Sr Bi Mg Mg Bi Sr Bi Mg O Ac O Ac O O Ac O Ac O O Ac O Ac O O Ac O Ac O O Ac O Ac O O Ac O Ac O O Ac O Ac O O Ac O Ac O O Ac O Ac O O Ac O Ac O O Ac O Ac O O Ac O Ac O", "substrate_atoms": 45, "positions_from_the_learned_potential_A": [[-2.4, 1.39, 6.99], [-4.8, 2.77, 7.56], [-4.79, 0.0, 9.69], [-2.4, 1.38, 11.72], [-4.8, 2.77, 12.68], [-2.4, 1.38, 14.67], [-4.8, 2.77, 15.63], [-4.8, 0.0, 17.64], [-2.4, 1.38, 19.66], [-4.8, 2.77, 20.62], [-2.4, 1.38, 22.61], [-4.8, 2.77, 23.57], [-4.8, -0.0, 25.46], [-2.58, 1.23, 27.66], [-4.67, 3.1, 28.5], [-4.8, -2.77, 6.99], [-0.0, 2.77, 7.56], [-7.19, -4.15, 9.69], [-4.8, -2.77, 11.72], [-0.0, 2.77, 12.68], [-4.8, -2.77, 14.67], [-0.0, 2.77, 15.63], [0.0, 0.0, 17.64], [-4.8, -2.77, 19.66], [-0.0, 2.77, 20.62], [-4.8, -2.77, 22.61], [-0.0, 2.77, 23.57], [-7.19, 4.15, 25.6], [-4.84, -2.54, 27.66], [-0.35, 2.7, 28.5], [-0.0, 5.54, 6.99], [-2.4, -1.38, 7.56], [-2.39, 4.16, 9.69], [-0.0, 5.54, 11.72], [-2.4, 6.92, 12.68], [-0.0, 5.54, 14.67], [-2.4, 6.92, 15.63], [-2.4, 4.15, 17.64], [-0.0, 5.54, 19.66], [-2.4, 6.92, 20.62], [-0.0, 5.54, 22.61], [-2.4, 6.92, 23.57], [-2.4, 4.15, 25.55], [-6.97, 1.3, 27.66], [-2.17, 6.65, 28.5], [-2.38, -0.0, 46.77], [-1.18, 6.23, 46.33], [-3.57, 6.23, 44.8], [-2.38, -0.01, 43.42], [-1.17, 6.22, 42.74], [-2.37, -0.01, 40.97], [-1.17, 6.22, 40.3], [-3.57, 6.22, 38.8], [-2.38, -0.01, 37.3], [-1.18, 6.22, 36.63], [-2.42, 0.03, 34.79], [-1.25, 6.22, 34.18], [-3.65, 5.72, 32.69], [-2.35, 0.44, 31.09], [-1.69, 6.51, 30.48], [-2.38, 4.15, 46.77], [-1.18, 2.07, 46.33], [-3.57, 2.07, 44.8], [-2.38, 4.14, 43.42], [-1.17, 2.07, 42.74], [-2.37, 4.14, 40.97], [-1.17, 2.07, 40.3], [-3.57, 2.07, 38.8], [-2.38, 4.14, 37.3], [-1.18, 2.07, 36.63], [-2.38, 4.15, 34.95], [-1.16, 2.12, 34.18], [-3.11, 2.28, 32.7], [-2.4, 4.15, 31.13], [-0.71, 2.37, 30.48], [-5.97, -2.08, 46.77], [-4.78, 4.15, 46.33], [-7.17, 4.15, 44.8], [-5.98, -2.09, 43.42], [-4.77, 4.15, 42.74], [-5.97, -2.09, 40.97], [-4.77, 4.14, 40.3], [-7.17, 4.14, 38.8], [-5.97, -2.09, 37.3], [-4.77, 4.14, 36.63], [-5.92, -2.07, 34.79], [-4.74, 4.09, 34.18], [-7.18, -4.14, 32.53], [-5.64, -2.34, 31.1], [-4.78, 3.58, 30.49], [-5.97, 2.07, 46.77], [-4.78, -0.0, 46.33], [-7.17, -0.0, 44.8], [-5.98, 2.06, 43.42], [-4.77, -0.01, 42.74], [-5.97, 2.07, 40.97], [-4.77, -0.01, 40.3], [-7.17, -0.01, 38.8], [-5.97, 2.07, 37.3], [-4.77, -0.01, 36.63], [-5.99, 2.01, 34.78], [-4.78, -0.01, 34.09], [-0.41, 4.46, 32.68], [-6.4, 1.9, 31.09], [-4.79, -0.0, 31.5]], "relaxed_positions_A": [[-2.4, 1.39, 6.99], [-4.8, 2.77, 7.56], [-4.79, 0.0, 9.69], [-2.4, 1.38, 11.72], [-4.8, 2.77, 12.68], [-2.4, 1.38, 14.67], [-4.8, 2.77, 15.63], [-4.8, 0.0, 17.64], [-2.4, 1.38, 19.66], [-4.8, 2.77, 20.62], [-2.4, 1.38, 22.61], [-4.8, 2.77, 23.57], [-4.79, -0.0, 25.46], [-2.6, 1.25, 27.65], [-4.72, 3.1, 28.52], [-4.8, -2.77, 6.99], [-0.0, 2.77, 7.56], [-7.19, -4.15, 9.69], [-4.8, -2.77, 11.72], [0.0, 2.77, 12.68], [-4.8, -2.77, 14.67], [0.0, 2.77, 15.63], [0.0, 0.0, 17.64], [-4.8, -2.77, 19.66], [0.0, 2.77, 20.62], [-4.8, -2.77, 22.61], [0.0, 2.77, 23.57], [-7.19, 4.15, 25.64], [-4.81, -2.53, 27.65], [-0.32, 2.66, 28.51], [-0.0, 5.54, 6.99], [-2.4, -1.38, 7.56], [-2.39, 4.16, 9.69], [0.0, 5.54, 11.72], [-2.4, 6.92, 12.68], [0.0, 5.54, 14.67], [-2.4, 6.92, 15.63], [-2.4, 4.15, 17.64], [0.0, 5.54, 19.66], [-2.4, 6.92, 20.62], [0.0, 5.54, 22.61], [-2.4, 6.92, 23.57], [-2.4, 4.15, 25.62], [-6.97, 1.28, 27.65], [-2.14, 6.69, 28.51], [-2.39, 0.0, 46.93], [-1.19, 6.23, 46.49], [-3.59, 6.23, 44.95], [-2.39, -0.01, 43.57], [-1.19, 6.23, 42.89], [-2.38, -0.0, 41.12], [-1.19, 6.23, 40.45], [-3.58, 6.23, 38.96], [-2.39, -0.0, 37.45], [-1.19, 6.23, 36.79], [-2.43, 0.04, 34.89], [-1.27, 6.21, 34.3], [-3.62, 5.72, 32.75], [-2.34, 0.4, 31.18], [-1.66, 6.51, 30.44], [-2.39, 4.15, 46.93], [-1.19, 2.08, 46.49], [-3.59, 2.08, 44.95], [-2.39, 4.15, 43.57], [-1.19, 2.07, 42.89], [-2.38, 4.15, 41.12], [-1.19, 2.07, 40.45], [-3.58, 2.07, 38.96], [-2.39, 4.15, 37.45], [-1.19, 2.07, 36.79], [-2.39, 4.15, 35.07], [-1.17, 2.15, 34.29], [-3.13, 2.3, 32.75], [-2.39, 4.15, 31.16], [-0.72, 2.34, 30.44], [-5.98, -2.08, 46.93], [-4.79, 4.16, 46.49], [-7.18, 4.15, 44.95], [-5.99, -2.08, 43.57], [-4.78, 4.15, 42.89], [-5.98, -2.08, 41.12], [-4.78, 4.15, 40.45], [-7.18, 4.15, 38.96], [-5.98, -2.08, 37.45], [-4.79, 4.15, 36.79], [-5.93, -2.06, 34.89], [-4.73, 4.09, 34.29], [-7.19, -4.15, 32.51], [-5.67, -2.33, 31.18], [-4.8, 3.61, 30.45], [-5.98, 2.08, 46.93], [-4.79, 0.0, 46.49], [-7.18, 0.0, 44.95], [-5.99, 2.07, 43.57], [-4.78, -0.0, 42.89], [-5.98, 2.07, 41.12], [-4.78, -0.0, 40.45], [-7.18, -0.0, 38.96], [-5.98, 2.07, 37.45], [-4.79, -0.0, 36.79], [-6.0, 2.02, 34.88], [-4.79, -0.0, 34.21], [-0.41, 4.43, 32.75], [-6.37, 1.91, 31.18], [-4.79, -0.0, 31.54]], "largest_force_eV_per_A": 0.056}, "notes_on_the_results": {"warnings": ["The comparison with measurements had no search of the whole zone, and took every spin–orbit shift from r²SCAN, so it doesn't test how the edges of SrMg₂Bi₂ are found here."]}, "run_times": ["structure search with the learned potential PET-MAD and D3 (105 atoms): 190 s on 16 vCPUs (AMD EPYC).", "r²SCAN+rVV10 potentials and edges of a bulk crystal in our DFT code (5 atoms): 5 s on 16 vCPUs (AMD EPYC).", "HSE06 band edges of a bulk crystal in our DFT code (5 atoms): 10 s on 16 vCPUs (AMD EPYC).", "r²SCAN+rVV10 potentials and edges of a bulk crystal in our DFT code (5 atoms): 3 s on 16 vCPUs (AMD EPYC).", "HSE06 band edges of a bulk crystal in our DFT code (5 atoms): 62 s on 16 vCPUs (AMD EPYC).", "r²SCAN+rVV10 relaxation of a slab in our DFT code, 2 runs (60 to 105 atoms): 591 to 3,240 s each on 16 vCPUs (Intel Xeon).", "r²SCAN+rVV10 single point of a slab in our DFT code, 2 runs (60 to 105 atoms): 165 to 3,237 s each on 16 vCPUs (AMD EPYC, Intel Xeon).", "r²SCAN+rVV10 relaxation of a slab in our DFT code (45 atoms): 37 s on 16 vCPUs (AMD EPYC).", "r²SCAN+rVV10 single point of a slab in our DFT code (45 atoms): 32 s on 16 vCPUs (Intel Xeon).", "HSE06 band edges of SrMg₂Bi₂, at listed points and over the zone, in our DFT code (5 atoms): 22 s on 16 vCPUs (Intel Xeon).", "HSE06 band edges of SrMg₂Bi₂ over the zone, without and with spin–orbit coupling, each started from r²SCAN, in our DFT code (5 atoms): 219 s on 16 vCPUs (Intel Xeon).", "HSE06 band edges of Ac₂O₃, at listed points and over the zone, in our DFT code (5 atoms): 12 s on 16 vCPUs (Intel Xeon)."]}